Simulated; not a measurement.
{"formula": "EuLuSi4N7", "space_group": "P6_3mc", "property": "magnetic ground state among collinear orders", "method": {"name": "r²SCAN", "program": "dft", "known_error": "On compounds whose moments are Eu's in our tests, it told rightly whether a magnet has a net moment or is an antiferromagnet in 40 of 65, gave a net moment to 25 of the 51 antiferromagnets, and gave moments to all 6 that have no magnetic order. Its competing phases and elements may have used any of our builds. Put on one zero, their energies agreed within 0.13 meV per atom in nine of ten, but about one magnetic run in fifty ended in another state."}, "notes": ["The moments are spins alone, and a site's is that within a sphere whose radius is about 0.4 of its atom's shortest bond.", "r²SCAN can make the volume of a compound of divalent Eu 5% too small.", "r²SCAN puts europium's filled 4f states too high, so the real gap may be much wider than r²SCAN's."], "caution": "Some of these results are doubtful; see the notes after them.", "values": {"magnetic_order": "ferromagnetic", "kind_of_order_is_decided_in_this_method": false, "net_moment_μB_per_formula_unit": 7.0, "magnetisation_T": 0.54, "site_moments_μB": {"Eu": 6.86}, "list_of_orders": [{"order": "parallel spins", "energy_meV_per_magnetic_atom": 0}, {"order": "spins opposed in 1/4 of the Eu–Eu pairs at 5.96 Å", "energy_meV_per_magnetic_atom": 0.8}, {"order": "spins opposed in half of the Eu–Eu pairs at 5.96 Å", "energy_meV_per_magnetic_atom": 1.5}, {"order": "spins opposed in 7/12 of the Eu–Eu pairs at 5.96 Å", "energy_meV_per_magnetic_atom": 2.0}]}, "structure": {"cell": {"a": 5.968, "c": 9.724}, "sites": [["Eu", "2b", "1/3", "2/3", 0], ["Lu", "2b", "1/3", "2/3", 0.3694], ["Si", "2a", 0, 0, 0.4442], ["Si", "6c", 0.1735, 0.8265, 0.6788], ["N", "2a", 0, 0, 0.2533], ["N", "6c", 0.1544, 0.8456, 0.5041], ["N", "6c", 0.4899, 0.5101, 0.732]], "relaxed_in": "r²SCAN", "starting_structure": "a guess, made by putting other elements into another crystal's structure, and relaxing or resizing it with learned potentials"}, "ground_state": {"method": "r²SCAN", "program": "dft", "energy_above_hull_meV_per_atom": 0}, "notes_on_the_results": {"notes": ["By their coarse meshes of k-points, the list's energies can be several meV off.", "The magnetic order is undecided, since the lowest states are too close to rank with confidence. One of them has opposed spins and no net moment, and the values are for another. The pairs that N bridges at over 140° are Eu–N–Eu at 5.96 Å (173 to 175°).", "This is the lowest state found from six collinear starts. The list's distances and energies, per Eu, are from rougher runs with fewer k-points, on the structure relaxed from parallel spins. With the full k-points, and relaxed only where that promised a gain, the best other state lies 0.8 meV per Eu higher. The gap depends on the order: in r²SCAN and on the same k-points, another state, with opposed spins and no net moment, has a gap that is 0.11 eV wider. In the rougher runs, an opposed order at +2.0 meV per Eu has a gap in r²SCAN that is 0.16 eV wider than parallel spins'. The list leaves out further states, from +2.3 up."]}}